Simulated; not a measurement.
{"formula": "Y3AlTiS7", "space_group": "P6_3", "property": "band gap", "method": {"name": "HSE06, without phonons or spin–orbit coupling", "program": "dft", "known_error": "In our tests on 44 magnetic insulators of 3d metals, HSE06 missed the measured gap, mostly an edge of absorption, by 0.7 eV on average, and was usually too wide."}, "notes": ["Whether the gap is direct is judged in the zone of the magnetic cell, which is twice as large as the crystal's primitive cell and folds its bands.", "HSE06 can hold up moments and open a false gap in a compound that is really a metal, as many with one d electron or a mixed valence are.", "The remaining notes are on the crystal's structure and ground state.", "r²SCAN can choose the wrong magnetic order, or give one to a crystal that really has none."], "caution": "The crystal's structure or ground state is in some doubt; see the notes after the results.", "values": {"band_gap_eV": 1.11, "gap_type": "indirect, but nearly direct", "least_direct_gap_eV": 1.13}, "structure": {"cell": {"a": 9.618, "c": 6.227}, "sites": [["Y", "6c", 0.1538, 0.3801, 0], ["Al", "2b", "1/3", "2/3", 0.4262], ["Ti", "2a", 0, 0, 0.3411], ["S", "2b", "1/3", "2/3", 0.7862], ["S", "6c", 0.092, 0.5712, 0.2715], ["S", "6c", 0.1036, 0.2378, 0.5945]], "relaxed_in": "r²SCAN", "starting_structure": "a guess, made by putting other elements into another crystal's structure, and relaxing or resizing it with learned potentials"}, "ground_state": {"method": "r²SCAN", "program": "dft", "energy_above_hull_meV_per_atom": 29, "band_gap_eV": 0.21, "magnetic_order": "antiferromagnetic", "kind_of_order_is_decided_in_this_method": false}, "notes_on_the_results": {"notes": ["HSE06 was started in more than one way, since it can stay in whichever state of an open shell it begins with.", "The run that is given began from a filling of the orbitals that a search in PBEsol+U had found, with a U on the d or f orbitals in its semilocal first stage alone.", "It ends 0.7 meV per atom below the state that HSE06 reaches from r²SCAN's moments alone, on the same structure, though in another build of the DFT code.", "Its orbitals have less symmetry than the structure, which wasn't relaxed in that state.", "A distortion would probably widen the gap, and an edge may lie at only some of the k-points that the structure makes equivalent.", "Another state of the electrons lies only 0.7 meV per atom above this one in HSE06, and has a gap of about 1.2 eV, so the result hangs on a very small difference in energy.", "The remaining notes are on the crystal's structure and ground state.", "The magnetic order is undecided, since the lowest states are too close to rank with confidence.", "A distortion to a lower symmetry strains the crystal by up to 0.5% and shifts atoms by up to 0.04 Å, which is averaged out in the structure that is given.", "Calculated moments can open a gap as narrow as this crystal's in one that is really a metal, as r²SCAN's do in TaSe₂, though a real gap may also be wider."]}, "run_times": {"this_property": ["HSE06 single point with band energies (48 atoms, 8 k-points, bands at 11 k-points, spin-polarised): 6.6 min on 32 vCPUs (AMD EPYC).", "PBEsol+U single point (48 atoms, 4 k-points, spin-polarised): 43 s on 4 vCPUs (Intel Xeon).", "PBEsol+U single point (48 atoms, 4 k-points, spin-polarised): 49 s on 16 vCPUs (Intel Xeon).", "PBEsol+U search for the lowest filling of the orbitals (48 atoms, 4 k-points, spin-polarised, light settings): 2.5 min on 16 vCPUs (Intel Xeon).", "HSE06 single point with band energies, 2 runs (48 atoms, 8 k-points, spin-polarised): 62 min (bands at 11 k-points) and 72 min (bands at 5 k-points) on 32 vCPUs (Intel Xeon).", "Together these used 76 vCPU-hours."]}}